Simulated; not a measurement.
{"material": "R-3m KLaTe₂(0001) on P6₃/mmc MoTe₂(0001)", "family": "junctions of semiconductors and insulators", "design": {"substrate": "MoTe2", "film": "KLaTe2", "fit": 1}, "method": "One abrupt interface between two stoichiometric slabs in vacuum, at 0 K, with the film strained to the substrate. Indices are on the axes of each space group's standard setting. Each crystal was relaxed beforehand in r²SCAN+rVV10 in VASP. The learned potential PET-MAD ranked its faces and endings, and with D3 chose the arrangement, and but for magnetic metals and some other magnets set the film's thinning and inner displacements and each slab's far face, which DFT holds as they are. r²SCAN+rVV10 in our DFT code (PAW, 480 eV, dipole correction) relaxed up to 6 Å on each side of the interface, and the same atoms of each slab alone, for up to three pairs of endings. The values are those of the pair with the highest work of separation less the cost of its two cuts, which is the potential's less what the bare slabs gain in DFT. Band edges are those of the unstrained bulk crystals in HSE06, plus any spin–orbit shift from r²SCAN in VASP, lined up by the atoms' potentials in each slab's middle, and followed to the interface along any field there.", "check_against_measurements": {"summary": "The valence offsets were compared with published measurements on 103 pairs, whatever face was measured, and the conduction offsets on 40, many of them derived from measured gaps. They were 0.91 and 0.93 eV off (root mean square). Half of the valence offsets were within 0.38 eV, but 19 missed by over 1 eV, and the worst by 3.9 eV. Sorted afterwards, those with a face that is said to be made neutral by a partly filled plane, or with a warning of a field, did no better than predicting no change, and those with a gap of over 6 eV were about 1.2 eV off. The work and the dipole are unchecked. About a fifth of the library was added after this comparison: most of its magnets, ordered alloys and semimetals, every crystal of over 24 atoms, and those with Pr, Nd or a noble gas.", "properties": {"valence offset": {"bar": "missed, with a mean error in a change of 0.92 eV, against a bar of 0.35 and 1.76 for predicting no change", "least_change_taken_as_resolved": "0.95 eV"}, "conduction offset": {"bar": "missed, with a mean error in a change of 0.70 eV, against a bar of 0.35 and 1.42 for predicting no change", "least_change_taken_as_resolved": "0.95 eV"}}}, "known_limit": "Our DFT code often warns that a k-mesh, which is shifted off Γ, lacks the crystal's symmetry. For 107 bulk crystals with that warning, the HSE06 gaps were within 0.1 eV of VASP's. Its effect on the slabs is untested.", "warnings": ["Nothing tests how far the two crystals would react in time, or whether this interface could be grown. Other faces, endings or oxygen contents can give very different values."], "caution": "Some of these results are doubtful; see the notes after them.", "substrate": {"formula": "MoTe2", "space_group": "P6_3/mmc", "lattice_lengths_A": [3.546, 3.546, 14.239], "face": "(0001)", "cells_in_the_ending": 1, "outer_planes_before_relaxing": "Te, Mo at 1.8 Å", "on_the_relaxed_bare_face": "each element's outermost atom lies at a depth of 0.0 Å for Te and 1.8 Å for Mo", "hse06_gap_eV": 1.21, "r2scan_rvv10_gap_without_spin_orbit_coupling_eV": 0.9, "spin_orbit_coupling_included": true, "bare_ionisation_energy_eV": 5.14, "bare_electron_affinity_eV": 3.93}, "film": {"formula": "KLaTe2", "space_group": "R-3m", "lattice_lengths_A": [4.692, 4.692, 24.261], "face": "(0001)", "cells_in_the_ending": 2, "outer_planes_before_relaxing": "K, Te₂ at 2.3 Å", "on_the_relaxed_bare_face": "each element's outermost atom lies at a depth of 0.0 Å for K, 1.9 Å for Te and 3.7 Å for La", "note": "The lattice lengths are the unstrained crystal's, and the bare levels the strained film's.", "hse06_gap_eV": 1.96, "r2scan_rvv10_gap_without_spin_orbit_coupling_eV": 1.93, "spin_orbit_coupling_included": true, "bare_ionisation_energy_eV": 2.61, "bare_electron_affinity_eV": 0.66}, "fit": "4 cells of KLaTe₂(0001) on 7 of MoTe₂(0001), with [2-1-10] along [5-4-10], in 76.2 Å² and 132 atoms; the film is strained by +0.0% and +0.0% in the plane and +0.0% along its normal", "values": {"valence_offset_eV": 1.09, "conduction_offset_eV": 1.84, "work_of_separation_J_per_m2": 0.22, "shortest_distance_across_A": 3.45, "interface_dipole_eV": -1.44, "alignment": "staggered (type II), with the lower conduction edge in MoTe₂ and the higher valence edge in KLaTe₂"}, "standard_errors": {}, "definitions": {"valence_offset_eV": "The film's valence edge less the substrate's.", "conduction_offset_eV": "The film's conduction edge less the substrate's.", "work_of_separation_J_per_m2": "The energy to part the interface into two relaxed slabs, with the film still strained.", "shortest_distance_across_A": "The shortest distance between an atom of the substrate and one of the film.", "interface_dipole_eV": "How far joining raises the film's levels against the substrate's, from where a common vacuum level puts them."}, "search": ["the learned potential PET-MAD, with D3's dispersion, relaxed 32 placings, and has a work of separation of 0.37 J/m² for this one", "MoTe₂ ends, before relaxing and in one cell of its face, in Te, Mo at 1.8 Å", "KLaTe₂(0001) is made neutral by a partly filled outer plane, and ends, before relaxing and in 2 cells of its face, in K, Te₂ at 2.3 Å"], "other_endings": [], "bonding": "shortest distance across 3.45 Å (K–Te, the film's atom first); contacts within 1.17 times their covalent radii and 0.7 Å of both atoms' shortest: K–Te 7.9 per nm² at 3.45–3.82 Å", "structure": {"cell_A": [[-1.773, 9.212, 0.0], [-7.092, -6.142, 0.0], [0.0, 0.0, 64.8]], "symbols": "Te Mo Te Te Mo Te Te Mo Te Te Mo Te Te Mo Te Te Mo Te Te Mo Te Te Mo Te Te Mo Te Te Mo Te Te Mo Te Te Mo Te Te Mo Te Te Mo Te Te Mo Te Te Mo Te Te Mo Te Te Mo Te Te Mo Te Te Mo Te Te Mo Te Te Mo Te Te Mo Te Te Mo Te Te Mo Te Te Mo Te Te Mo Te Te Mo Te K Te Te La La Te Te K K Te Te La La Te Te K K Te Te La La Te Te K K Te Te La La Te Te K K Te Te La La Te Te K K Te Te La La Te Te K", "substrate_atoms": 84, "positions_from_the_learned_potential_A": [[-3.55, -2.05, 6.74], [-5.33, -1.02, 8.53], [-3.55, -2.05, 10.32], [-5.32, -1.02, 13.8], [-3.55, -2.05, 15.59], [-5.32, -1.02, 17.39], [-3.55, -2.05, 20.92], [-5.32, -1.02, 22.71], [-3.55, -2.05, 24.51], [-5.33, -1.01, 27.99], [-3.56, -2.05, 29.78], [-5.32, -1.02, 31.57], [-5.32, 1.02, 6.74], [-7.1, 2.05, 8.53], [-5.32, 1.02, 10.32], [-7.09, 2.05, 13.8], [-5.32, 1.02, 15.59], [-7.09, 2.05, 17.39], [-5.32, 1.02, 20.92], [-7.09, 2.05, 22.71], [-5.32, 1.02, 24.51], [-7.09, 2.06, 28.0], [-5.32, 1.03, 29.79], [-7.09, 2.06, 31.57], [-1.78, 1.02, 6.74], [-3.55, 2.05, 8.53], [-1.78, 1.02, 10.32], [-3.55, 2.05, 13.8], [-1.77, 1.02, 15.59], [-3.55, 2.05, 17.39], [-1.77, 1.02, 20.92], [-3.55, 2.05, 22.71], [-1.77, 1.02, 24.51], [-3.55, 2.06, 27.99], [-1.76, 1.03, 29.78], [-3.53, 2.07, 31.55], [-3.55, 4.09, 6.74], [-5.33, 5.12, 8.53], [-3.55, 4.09, 10.32], [-5.32, 5.12, 13.8], [-3.55, 4.09, 15.59], [-5.32, 5.12, 17.39], [-3.55, 4.09, 20.92], [-5.32, 5.12, 22.71], [-3.55, 4.09, 24.51], [-5.32, 5.12, 27.98], [-3.55, 4.12, 29.79], [-5.32, 5.13, 31.59], [-7.1, 4.09, 6.74], [-7.1, -4.09, 8.53], [-7.1, 4.09, 10.32], [-7.09, -4.09, 13.8], [-7.09, 4.09, 15.59], [-7.09, -4.09, 17.39], [-7.09, 4.09, 20.92], [-7.09, -4.09, 22.71], [-7.09, 4.09, 24.51], [-7.09, -4.08, 27.99], [-7.09, 4.11, 29.79], [-7.09, -4.08, 31.57], [-7.1, -2.05, 6.74], [-1.78, 5.12, 8.53], [-7.1, -2.05, 10.32], [-1.77, 5.12, 13.8], [-7.09, -2.05, 15.59], [-1.77, 5.12, 17.39], [-7.09, -2.05, 20.92], [-1.77, 5.12, 22.71], [-7.09, -2.05, 24.51], [-1.77, 5.13, 27.99], [-7.1, -2.03, 29.79], [-1.78, 5.13, 31.59], [-1.78, 7.17, 6.74], [-1.78, -1.02, 8.53], [-1.78, 7.16, 10.32], [-1.77, -1.02, 13.8], [-1.77, 7.17, 15.59], [-1.77, -1.02, 17.39], [-1.77, 7.17, 20.92], [-1.77, -1.02, 22.71], [-1.77, 7.17, 24.51], [-1.78, -1.02, 27.99], [-1.77, 7.17, 29.79], [-1.8, -1.03, 31.54], [-0.48, -0.26, 58.06], [-6.68, -3.85, 56.14], [-3.15, -0.81, 56.17], [-3.15, 6.34, 54.39], [-2.25, 1.78, 54.37], [-0.49, -0.29, 52.61], [-1.38, 4.32, 52.61], [-3.15, -0.8, 50.35], [-6.69, -3.87, 50.35], [-2.26, 1.76, 48.09], [-3.15, 6.37, 48.09], [-4.04, -3.36, 46.31], [-0.49, -0.29, 46.31], [-3.15, -0.8, 44.53], [-6.69, -3.87, 44.53], [-3.15, 6.37, 42.27], [-2.26, 1.76, 42.27], [-0.49, -0.29, 40.0], [-4.04, -3.36, 40.0], [-6.69, -3.86, 38.2], [-3.14, -0.83, 38.21], [-3.14, 6.37, 36.48], [-2.27, 1.77, 36.47], [-0.4, -0.23, 34.52], [-4.91, 1.28, 58.06], [-4.03, 3.83, 56.14], [-7.58, 0.73, 56.17], [-5.81, -1.33, 54.39], [-6.68, 3.32, 54.37], [-4.92, 1.25, 52.61], [-4.04, -3.36, 52.61], [-7.58, 0.74, 50.35], [-4.04, 3.81, 50.35], [-6.69, 3.3, 48.09], [-5.81, -1.31, 48.09], [-1.38, 4.32, 46.31], [-4.92, 1.25, 46.31], [-7.58, 0.74, 44.53], [-4.04, 3.81, 44.53], [-5.81, -1.31, 42.27], [-6.69, 3.3, 42.27], [-4.92, 1.25, 40.0], [-1.38, 4.32, 40.0], [-4.01, 3.83, 38.19], [-7.58, 0.71, 38.23], [-5.81, -1.34, 36.52], [-6.67, 3.3, 36.5], [-5.0, 1.17, 34.51]], "relaxed_positions_A": [[-3.55, -2.05, 6.74], [-5.33, -1.02, 8.53], [-3.55, -2.05, 10.32], [-5.32, -1.02, 13.8], [-3.55, -2.05, 15.59], [-5.32, -1.02, 17.39], [-3.55, -2.05, 20.92], [-5.32, -1.02, 22.71], [-3.55, -2.05, 24.51], [-5.33, -1.02, 27.99], [-3.56, -2.06, 29.78], [-5.32, -1.03, 31.58], [-5.32, 1.02, 6.74], [-7.1, 2.05, 8.53], [-5.32, 1.02, 10.32], [-7.09, 2.05, 13.8], [-5.32, 1.02, 15.59], [-7.09, 2.05, 17.39], [-5.32, 1.02, 20.92], [-7.09, 2.05, 22.71], [-5.32, 1.02, 24.51], [-7.09, 2.05, 28.0], [-5.32, 1.02, 29.78], [-7.09, 2.05, 31.57], [-1.78, 1.02, 6.74], [-3.55, 2.05, 8.53], [-1.78, 1.02, 10.32], [-3.55, 2.05, 13.8], [-1.77, 1.02, 15.59], [-3.55, 2.05, 17.39], [-1.77, 1.02, 20.92], [-3.55, 2.05, 22.71], [-1.77, 1.02, 24.51], [-3.54, 2.06, 27.99], [-1.76, 1.02, 29.77], [-3.52, 2.06, 31.55], [-3.55, 4.09, 6.74], [-5.33, 5.12, 8.53], [-3.55, 4.09, 10.32], [-5.32, 5.12, 13.8], [-3.55, 4.09, 15.59], [-5.32, 5.12, 17.39], [-3.55, 4.09, 20.92], [-5.32, 5.12, 22.71], [-3.55, 4.09, 24.51], [-5.32, 5.12, 27.98], [-3.55, 4.12, 29.79], [-5.32, 5.12, 31.6], [-7.1, 4.09, 6.74], [-7.1, -4.09, 8.53], [-7.1, 4.09, 10.32], [-7.09, -4.09, 13.8], [-7.09, 4.09, 15.59], [-7.09, -4.09, 17.39], [-7.09, 4.09, 20.92], [-7.09, -4.09, 22.71], [-7.09, 4.09, 24.51], [-7.08, -4.09, 27.99], [-7.08, 4.1, 29.79], [-7.09, -4.09, 31.58], [-7.1, -2.05, 6.74], [-1.78, 5.12, 8.53], [-7.1, -2.05, 10.32], [-1.77, 5.12, 13.8], [-7.09, -2.05, 15.59], [-1.77, 5.12, 17.39], [-7.09, -2.05, 20.92], [-1.77, 5.12, 22.71], [-7.09, -2.05, 24.51], [-1.77, 5.12, 27.99], [-7.1, -2.04, 29.79], [-1.78, 5.12, 31.6], [-1.78, 7.17, 6.74], [-1.78, -1.02, 8.53], [-1.78, 7.16, 10.32], [-1.77, -1.02, 13.8], [-1.77, 7.17, 15.59], [-1.77, -1.02, 17.39], [-1.77, 7.17, 20.92], [-1.77, -1.02, 22.71], [-1.77, 7.17, 24.51], [-1.78, -1.03, 27.99], [-1.77, 7.15, 29.79], [-1.79, -1.03, 31.54], [-0.47, -0.26, 58.1], [-6.67, -3.85, 56.18], [-3.14, -0.81, 56.21], [-3.14, 6.34, 54.43], [-2.24, 1.78, 54.41], [-0.48, -0.29, 52.65], [-1.36, 4.32, 52.65], [-3.14, -0.8, 50.39], [-6.68, -3.87, 50.39], [-2.25, 1.76, 48.12], [-3.14, 6.37, 48.12], [-4.02, -3.36, 46.34], [-0.48, -0.29, 46.34], [-3.14, -0.8, 44.56], [-6.68, -3.87, 44.56], [-3.14, 6.37, 42.3], [-2.25, 1.76, 42.3], [-0.48, -0.29, 40.04], [-4.02, -3.36, 40.04], [-6.68, -3.86, 38.26], [-3.14, -0.82, 38.24], [-3.14, 6.35, 36.45], [-2.26, 1.79, 36.47], [-0.41, -0.24, 34.6], [-4.9, 1.28, 58.1], [-4.01, 3.83, 56.18], [-7.57, 0.73, 56.21], [-5.8, -1.33, 54.43], [-6.67, 3.32, 54.41], [-4.91, 1.25, 52.65], [-4.02, -3.36, 52.65], [-7.57, 0.74, 50.39], [-4.02, 3.81, 50.39], [-6.68, 3.29, 48.12], [-5.8, -1.31, 48.12], [-1.36, 4.32, 46.34], [-4.91, 1.25, 46.34], [-7.57, 0.74, 44.56], [-4.02, 3.81, 44.56], [-5.8, -1.31, 42.3], [-6.68, 3.29, 42.3], [-4.91, 1.25, 40.04], [-1.36, 4.32, 40.04], [-4.01, 3.83, 38.25], [-7.57, 0.72, 38.25], [-5.82, -1.36, 36.48], [-6.65, 3.33, 36.5], [-4.98, 1.19, 34.58]], "largest_force_eV_per_A": 0.009}, "notes_on_the_results": {"warnings": ["KLaTe₂'s bare levels, and so the dipole, are those of its partly filled plane, and may be far from a real surface's. So may the line-up, where the crystals hardly bond."]}, "run_times": ["structure search with the learned potential PET-MAD and D3 (132 atoms): 129 s on 16 vCPUs (AMD EPYC).", "r²SCAN+rVV10 potentials and edges of a bulk crystal in our DFT code, 2 runs (4 to 6 atoms): 4 to 5 s each on 16 vCPUs (AMD EPYC).", "HSE06 band edges of a bulk crystal in our DFT code, 2 runs (4 to 6 atoms): 9 to 31 s each on 16 vCPUs (AMD EPYC, Intel Xeon).", "r²SCAN+rVV10 relaxation of a slab in our DFT code, 3 runs (48 to 132 atoms): 38 to 525 s each on 16 vCPUs (AMD EPYC).", "r²SCAN+rVV10 single point of a slab in our DFT code (132 atoms): 389 s on 60 vCPUs (Intel Xeon).", "r²SCAN+rVV10 single point of a slab in our DFT code, 2 runs (48 to 84 atoms): 54 to 271 s each on 16 vCPUs (AMD EPYC, Intel Xeon)."]}